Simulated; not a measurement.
{"reaction": "Si(CH3)2(N(CH3)2)2 + HOSiH2OSiH2OH → Si(CH3)2(N(CH3)2)(OSiH2OSiH2OH) + HN(CH3)2", "site": "HOSiH2OSiH2OH stands for a pair of neighbouring silanols. The surface is silica.", "what": "Exchange. It was sought as a relay, in which the first OH binds to the molecule's centre and gives its H to the second OH, which gives its own to the ligand.", "about": "In area-selective deposition, unwanted growth often starts at a few sites or flaws of the surface that should stay bare. This is one first reaction at such a site, of a precursor, a fragment of one, an inhibitor, a co-reactant or a by-product. The second reactant is a small molecule that stands for one site of a surface, and its other groups only cap the bonds that would go on into the solid. It's free in the gas, so it lacks the solid's stiffness, crowding and neighbouring sites, and a cap that bends round and binds can set a value or a trend. Each molecule is taken as a monomer, though some dimerise, as many of Al's do. The entropies and rates are those of two free molecules, so they don't give a chance of sticking to a surface. The reaction was listed by rule, so the same pair may react faster in another way, and its molecules may never have been made. A complex may be held by a cap, and needn't be the lowest. Formulas show which atoms were joined at the start, and no multiple bonds.", "method": {"program": "PySCF 2.15.1, in Gaussian basis sets with density fitting. Elements beyond Kr have scalar-relativistic core potentials, and lighter ones no relativity.", "search": "The learned potential OrbMol-v2 searched each molecule's shapes, conformers and spins. It sought the path from random guesses with the bonds half made, and by drawing the free molecules together, and followed each saddle down on both sides. Isomers of one complex are taken to interconvert freely.", "structures": "The lowest few forms of each molecule and the lowest path's saddles were relaxed in ωB97X-D3(BJ), in def2-TZVP with def2-SVP on C and H. So were that path's intermediates, and the reactants' complex and the deepest one where the potential binds them by over 34 kJ/mol, in one whole spin. That functional also gave the harmonic vibrations (by finite differences), the dipoles, the Mayer bond orders and the Hirshfeld charges, whose free atoms are spherical, spin-restricted Hartree–Fock ones.", "energies": "Single points on those structures in def2-TZVPD, with no counterpoise correction. ωB97M-V is the main method, and each molecule has the spin that is lowest in it. Open shells are unrestricted, and so is a singlet saddle, pair's complex or molecule with a partly filled d shell, where ωB97X-D3(BJ) finds that lower. Those states were tested for stability only in that functional, from which the others start. The d⁰ molecules of Cr, Ru and Os were tested too, unless a doubt says otherwise, but are taken as open shells only where all four functionals prefer that by 8 kJ/mol or more, since exact exchange favours it. Other singlet molecules are restricted and untested. r²SCAN has no exact exchange, and usually puts barriers too low. Spin–orbit coupling is left out, but for the levels of free O, OH and halogen atoms, which are from separate first-order PBE0 runs in our DFT code.", "thermal_terms": "Ideal gases at 1 bar, of rigid rotors with unscaled harmonic vibrations, each in one conformer. The entropy of modes under about 100 cm⁻¹ is damped by Grimme's formula. All the methods share these terms.", "rates": "Transition-state theory from the free reactants over each saddle, with Eckart's tunnelling. That is in series with their meeting, as hard spheres 5 Å across, and with the products' parting, by detailed balance with such a meeting (or for a single product, with its falling apart at kT/h). They're forward rates, in the limit of high pressure, with any complex in a steady state. An error of 10 kJ/mol changes one eightfold at 300 °C. The shared entropies' error can be tenfold too, and isn't in the spread."}, "known_errors": ["Against measurements on small molecules, ωB97M-V missed three of our five marks. Its reaction enthalpies are off by 7 kJ/mol on average (8%) in 27 cases with no transition metal, which passed, and by 20 (24%) in 14 with one, which missed. Its 16 rates of abstraction are off threefold on average, which passed. Its 12 other rates are off twentyfold, and their changes between like cases by 106%, which missed. The worst are its only two of transition metals: Ti(NMe2)4 with NH3 is ten million times too slow, for no known reason, and Fe(CO)4 with H2, which changes spin, 20,000 times too fast. Its 20 activation energies are off by 7 kJ/mol (42%), which missed. In that order CCSD(T), which lacks that Ti case, is off by 6%, 16%, elevenfold, eightfold and 21%. Four more cases have no calculated rate. Nearly all the rates are of silanes and germanes, and none is of Mo, W, Ru, Rh or Ir, nor of an exchange between centres, a silylation, an addition to an oxo or a transfer of O.", "In 47 random cases with a rate, most of them small, a separate search from other random starts gave one over ten times higher in 1 (2%), by 300,000 times, and over ten times lower in 2.", "DFT refines only the potential's lowest saddle for a stage, unless that fails. ", "No site's model was checked against a measurement on a surface. So a small difference between two sites may be chance."], "molecules": {"Si(CH3)2(N(CH3)2)2": {"spin": "singlet", "reacting_bonds": ["Si–N 1.73 Å, order 1.09"], "charges_e": ["Si +0.43"], "dipole_D": 0.1, "symmetry_number": 2}, "HOSiH2OSiH2OH": {"spin": "singlet", "reacting_bonds": ["H–O 0.97 Å, order 0.93", "H–O 0.96 Å, order 0.94"], "dipole_D": 2.44, "symmetry_number": 1}, "Si(CH3)2(N(CH3)2)(OSiH2OSiH2OH)": {"spin": "singlet", "reacting_bonds": ["Si–O 1.64 Å, order 1.11", "H–O 0.99 Å, order 0.87"], "charges_e": ["Si +0.48"], "dipole_D": 3.46, "symmetry_number": 1}, "HN(CH3)2": {"spin": "singlet", "reacting_bonds": ["H–N 1.01 Å, order 0.98"], "dipole_D": 1.07, "symmetry_number": 1}}, "reaction_enthalpy_at_298_K_kJ_mol": {"ωB97M-V": -93.1, "PW6B95-D3(BJ)": -93.5, "PBE0-D3(BJ)": -94.6, "r²SCAN-D4": -99.6, "range": "6.5 kJ/mol, 7% of their mean size", "signs": "agree"}, "of_which_zero_point_kJ_mol": 7.0, "reaction_entropy_at_298_K_J_mol_K": -30.6, "ωB97M-V_reaction_free_energy_at_1_bar_kJ_mol": {"100 °C": -81.9, "200 °C": -78.9, "300 °C": -75.7, "400 °C": -72.5}, "paths": [{"whole_spin": "singlet", "tries": 296, "path": "The lowest found. A lower one may exist.", "stages": [{"saddle_between": "the reactants' complex and the products' complex, by descents in DFT", "imaginary_mode_cm-1": "231i", "enthalpy_over_the_free_reactants_at_298_K_kJ_mol": {"ωB97M-V": 62.0, "PW6B95-D3(BJ)": 63.1, "PBE0-D3(BJ)": 55.5, "r²SCAN-D4": 51.4, "range": "11.7 kJ/mol, 20% of their mean size", "signs": "agree"}, "of_which_zero_point_kJ_mol": 14.6, "entropy_at_298_K_J_mol_K": -273.7, "parting": ["Si–N 1.88 Å, order 0.81", "H–O 1.01 Å, order 0.80", "H–O 1.35 Å, order 0.41"], "forming": ["Si–O 2.04 Å, order 0.54", "H–N 1.17 Å, order 0.61", "H–O 1.64 Å, order 0.19"], "other_bonds_between_the_two": ["N–Si 2.18 Å, order 0.41"], "charge_on_the_first_reactants_atoms_e": 0.4, "structure_Å": "C 0.00 0.00 0.00; H 0.15 0.66 0.86; H 0.56 0.41 -0.85; H 0.38 -1.00 0.24; N -1.44 -0.05 -0.33; C -2.19 -0.67 0.78; H -1.94 -0.15 1.72; H -3.27 -0.55 0.61; H -1.95 -1.74 0.88; Si -1.88 -0.87 -1.96; C -0.80 -2.42 -1.74; H 0.28 -2.27 -1.74; H -1.06 -2.97 -0.81; H -1.03 -3.11 -2.57; C -3.58 -1.65 -1.91; H -3.80 -2.09 -2.90; H -3.61 -2.48 -1.19; H -4.39 -0.94 -1.69; N -1.21 -0.30 -3.56; C -2.09 -0.67 -4.68; H -2.10 -1.76 -4.85; H -1.75 -0.18 -5.60; H -3.12 -0.33 -4.48; C 0.18 -0.60 -3.91; H 0.32 -1.66 -4.19; H 0.48 0.02 -4.77; H 0.85 -0.37 -3.08; O -2.77 0.93 -2.34; H -3.03 1.45 -1.51; Si -1.51 1.81 -3.12; H -0.16 1.64 -2.51; H -1.60 1.99 -4.58; O -1.89 3.32 -2.53; Si -1.98 3.60 -0.90; H -2.92 4.73 -0.69; H -0.62 4.00 -0.43; O -2.48 2.23 -0.19; H -1.83 1.05 -0.27"}], "lowest_complexes_found": [{"what": "the products' complex", "enthalpy_over_the_free_reactants_at_298_K_kJ_mol": {"ωB97M-V": -122.9, "PW6B95-D3(BJ)": -127.2, "PBE0-D3(BJ)": -123.3, "r²SCAN-D4": -126.3, "range": "4.3 kJ/mol, 3% of their mean size", "signs": "agree"}, "entropy_at_298_K_J_mol_K": -196.6, "parting": ["Si–N 4.93 Å, order 0.00", "H–O 3.60 Å, order 0.00", "H–O 3.31 Å, order 0.00"], "forming": ["Si–O 1.66 Å, order 1.05", "H–N 1.01 Å, order 0.97", "H–O 1.00 Å, order 0.85"], "charge_on_the_first_reactants_atoms_e": 0.26}, {"what": "the reactants' complex", "enthalpy_over_the_free_reactants_at_298_K_kJ_mol": {"ωB97M-V": -61.1, "PW6B95-D3(BJ)": -52.6, "PBE0-D3(BJ)": -64.8, "r²SCAN-D4": -66.9, "range": "14.3 kJ/mol, 23% of their mean size", "signs": "agree"}, "entropy_at_298_K_J_mol_K": -215.4, "parting": ["Si–N 1.75 Å, order 0.97", "H–O 0.99 Å, order 0.86", "H–O 0.99 Å, order 0.86"], "forming": ["Si–O 3.91 Å, order 0.00", "H–N 1.79 Å, order 0.09", "H–O 3.59 Å, order 0.00"], "charge_on_the_first_reactants_atoms_e": 0.24}]}], "rates": {"°C": [100, 200, 300, 400], "log10_rate_constant_cm3_per_molecule_and_s": {"ωB97M-V": [-29.2, -27.1, -25.7, -24.7], "PW6B95-D3(BJ)": [-29.4, -27.2, -25.8, -24.7], "PBE0-D3(BJ)": [-28.3, -26.4, -25.1, -24.2], "r²SCAN-D4": [-27.8, -25.9, -24.7, -23.8], "range": [1.6, 1.3, 1.1, 0.9]}, "ωB97M-V_log10_chance_per_collision": [-19.7, -17.6, -16.2, -15.2], "ωB97M-V_limited_at_300_°C_by": "a saddle", "ωB97M-V_tunnelling_factor_at_the_highest_saddle": [1.0, 1.0, 1.0, 1.0]}, "doubts": ["Only paths on which the neighbouring OH passes the proton on were sought here, and the direct one may be lower.", "Some of these results are doubtful; see the notes after them."], "notes_on_the_results": {"doubts": ["The highest saddle is also held by another of the model's groups (N–Si 2.18 Å, order 0.41). Unless that is a neighbouring group of the site itself, a surface may not offer it, so the saddle may lie too low.", "Only one of the two searches found the lowest saddle, and it found no other near it. So this pair's saddles are easily missed, and a far lower one may exist."]}, "run_times": ["search over shapes, conformers and spins, with the learned potential OrbMol-v2, 2 runs (27 to 28 atoms): 131 to 237 s each on 16 vCPUs (AMD EPYC).", "ωB97X-D3(BJ) relaxations and vibrations, and single points in four functionals, in PySCF, 2 runs (11 to 27 atoms): 267 to 2,065 s each on 8 vCPUs (AMD EPYC).", "search over shapes, conformers and spins, with the learned potential OrbMol-v2, 2 runs (10 to 11 atoms): 25 to 36 s each on 4 vCPUs (AMD EPYC, Intel Xeon).", "ωB97X-D3(BJ) relaxations and vibrations, and single points in four functionals, in PySCF (28 atoms): 3,456 s on 16 vCPUs (Intel Xeon).", "ωB97X-D3(BJ) relaxations and vibrations, and single points in four functionals, in PySCF (10 atoms): 95 s on 4 vCPUs (AMD EPYC).", "search for a reaction's path, with the learned potential OrbMol-v2, 2 runs (38 atoms): 2,171 to 3,512 s each on 16 vCPUs (Intel Xeon).", "ωB97X-D3(BJ) saddle search and vibrations, and single points in four functionals, in PySCF (38 atoms): 13,553 s on 32 vCPUs (AMD EPYC).", "ωB97X-D3(BJ) relaxation of a complex, its vibrations, and single points in four functionals, in PySCF, 2 runs (38 atoms): 5,526 to 6,688 s each on 32 vCPUs (Intel Xeon)."]}